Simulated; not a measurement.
{"material": "P2₁/m ZrSe₃(001) on P6₃/mmc Li₃As(0001)", "family": "junctions of semiconductors and insulators", "design": {"substrate": "Li3As", "film": "ZrSe3", "fit": 1}, "method": "One abrupt interface between two stoichiometric slabs in vacuum, at 0 K, with the film strained to the substrate. Indices are on the axes of each space group's standard setting. Each crystal was relaxed beforehand in r²SCAN+rVV10 in VASP. The learned potential PET-MAD ranked its faces and endings, and with D3 chose the arrangement, and but for magnetic metals and some other magnets set the film's thinning and inner displacements and each slab's far face, which DFT holds as they are. r²SCAN+rVV10 in our DFT code (PAW, 480 eV, dipole correction) relaxed up to 6 Å on each side of the interface, and the same atoms of each slab alone, for up to three pairs of endings. The values are those of the pair with the highest work of separation less the cost of its two cuts, which is the potential's less what the bare slabs gain in DFT. Band edges are those of the unstrained bulk crystals in HSE06, plus any spin–orbit shift from r²SCAN in VASP, lined up by the atoms' potentials in each slab's middle, and followed to the interface along any field there.", "check_against_measurements": {"summary": "The valence offsets were compared with published measurements on 103 pairs, whatever face was measured, and the conduction offsets on 40, many of them derived from measured gaps. They were 0.91 and 0.93 eV off (root mean square). Half of the valence offsets were within 0.38 eV, but 19 missed by over 1 eV, and the worst by 3.9 eV. Sorted afterwards, those with a face that is said to be made neutral by a partly filled plane, or with a warning of a field, did no better than predicting no change, and those with a gap of over 6 eV were about 1.2 eV off. The work and the dipole are unchecked. About a fifth of the library was added after this comparison: most of its magnets, ordered alloys and semimetals, every crystal of over 24 atoms, and those with Pr, Nd or a noble gas.", "properties": {"valence offset": {"bar": "missed, with a mean error in a change of 0.92 eV, against a bar of 0.35 and 1.76 for predicting no change", "least_change_taken_as_resolved": "0.95 eV"}, "conduction offset": {"bar": "missed, with a mean error in a change of 0.70 eV, against a bar of 0.35 and 1.42 for predicting no change", "least_change_taken_as_resolved": "0.95 eV"}}}, "warnings": ["Nothing tests how far the two crystals would react in time, or whether this interface could be grown. Other faces, endings or oxygen contents can give very different values."], "caution": "Some of these results are doubtful; see the notes after them.", "substrate": {"formula": "Li3As", "space_group": "P6_3/mmc", "lattice_lengths_A": [4.345, 4.345, 7.748], "face": "(0001)", "cells_in_the_ending": 1, "outer_planes_before_relaxing": "Li, LiAs at 1.3 Å, Li at 2.6 Å", "on_the_relaxed_bare_face": "each element's outermost atom lies at a depth of 0.0 Å for Li and 1.1 Å for As", "hse06_gap_eV": 1.08, "r2scan_rvv10_gap_without_spin_orbit_coupling_eV": 0.99, "spin_orbit_coupling_included": true, "bare_ionisation_energy_eV": 3.24, "bare_electron_affinity_eV": 2.16}, "film": {"formula": "ZrSe3", "space_group": "P2_1/m", "lattice_lengths_A": [5.418, 3.761, 9.544], "face": "(001)", "cells_in_the_ending": 1, "outer_planes_before_relaxing": "Se₂, Zr at 1.7 Å, Se at 2.6 Å", "on_the_relaxed_bare_face": "each element's outermost atom lies at a depth of 0.0 Å for Se and 1.6 Å for Zr", "note": "The lattice lengths are the unstrained crystal's, and the bare levels the strained film's.", "hse06_gap_eV": 0.95, "r2scan_rvv10_gap_without_spin_orbit_coupling_eV": 0.56, "spin_orbit_coupling_included": true, "bare_ionisation_energy_eV": 5.68, "bare_electron_affinity_eV": 4.73}, "fit": "4 cells of ZrSe₃(001) on 5 of Li₃As(0001), with [010] along [1-100], in 81.7 Å² and 216 atoms; the film is strained by +0.2% and +0.1% in the plane and +0.6% along its normal", "values": {"valence_offset_eV": -0.3, "conduction_offset_eV": -0.43, "work_of_separation_J_per_m2": 0.66, "shortest_distance_across_A": 2.56, "interface_dipole_eV": 2.14, "alignment": "staggered (type II), with the lower conduction edge in ZrSe₃ and the higher valence edge in Li₃As"}, "standard_errors": {}, "definitions": {"valence_offset_eV": "The film's valence edge less the substrate's.", "conduction_offset_eV": "The film's conduction edge less the substrate's.", "work_of_separation_J_per_m2": "The energy to part the interface into two relaxed slabs, with the film still strained.", "shortest_distance_across_A": "The shortest distance between an atom of the substrate and one of the film.", "interface_dipole_eV": "How far joining raises the film's levels against the substrate's, from where a common vacuum level puts them."}, "search": ["the learned potential PET-MAD, with D3's dispersion, relaxed 32 placings, and has a work of separation of 0.77 J/m² for this one", "Li₃As ends, before relaxing and in one cell of its face, in Li, LiAs at 1.3 Å, Li at 2.6 Å", "ZrSe₃ ends, before relaxing and in one cell of its face, in Se₂, Zr at 1.7 Å, Se at 2.6 Å"], "other_endings": [], "bonding": "shortest distance across 2.56 Å (Se–Li, the film's atom first); contacts within 1.17 times their covalent radii and 0.7 Å of both atoms' shortest: Se–Li 12.2 per nm² at 2.56–2.88 Å", "structure": {"cell_A": [[0.0, 7.526, 0.0], [-10.862, -3.763, 0.0], [0.0, 0.0, 64.0]], "symbols": "Li Li As Li Li Li As Li Li Li As Li Li Li As Li Li Li As Li Li Li As Li Li Li As Li Li Li As Li Li Li As Li Li Li As Li Li Li As Li Li Li As Li Li Li As Li Li Li As Li Li Li As Li Li Li As Li Li Li As Li Li Li As Li Li Li As Li Li Li As Li Li Li As Li Li Li As Li Li Li As Li Li Li As Li Li Li As Li Li Li As Li Li Li As Li Li Li As Li Li Li As Li Li Li As Li Se Se Zr Se Se Zr Se Se Se Se Zr Se Se Zr Se Se Se Se Zr Se Se Zr Se Se Se Se Zr Se Se Zr Se Se Se Se Zr Se Se Zr Se Se Se Se Zr Se Se Zr Se Se Se Se Zr Se Se Zr Se Se Se Se Zr Se Se Zr Se Se Se Se Zr Se Se Zr Se Se Se Se Zr Se Se Zr Se Se Se Se Zr Se Se Zr Se Se Se Se Zr Se Se Zr Se Se", "substrate_atoms": 120, "positions_from_the_learned_potential_A": [[-6.52, 1.25, 7.36], [-8.69, -0.0, 8.63], [-8.69, 2.51, 8.51], [-6.52, 1.25, 9.85], [-8.69, 2.51, 11.12], [-8.69, 0.0, 12.4], [-6.52, 1.25, 12.4], [-8.69, 2.51, 13.68], [-6.52, 1.25, 14.98], [-8.69, 0.0, 16.27], [-8.69, 2.51, 16.27], [-6.52, 1.25, 17.55], [-8.69, 2.51, 18.86], [-8.69, 0.0, 20.14], [-6.52, 1.25, 20.14], [-8.69, 2.51, 21.43], [-6.52, 1.25, 22.73], [-8.69, 0.0, 24.02], [-8.69, 2.51, 24.02], [-6.48, 1.23, 25.3], [-8.57, 2.41, 26.71], [-8.74, 0.04, 28.41], [-6.47, 1.19, 27.84], [-9.25, 2.84, 29.3], [-2.17, 1.25, 7.36], [-4.35, -0.0, 8.63], [-4.34, 2.51, 8.51], [-2.18, 1.25, 9.85], [-4.35, 2.51, 11.12], [-4.34, 0.0, 12.4], [-2.17, 1.25, 12.4], [-4.34, 2.51, 13.68], [-2.17, 1.25, 14.98], [-4.34, 0.0, 16.27], [-4.34, 2.51, 16.27], [-2.17, 1.25, 17.55], [-4.34, 2.51, 18.86], [-4.34, 0.0, 20.14], [-2.17, 1.25, 20.14], [-4.34, 2.51, 21.43], [-2.17, 1.25, 22.73], [-4.34, 0.0, 24.02], [-4.34, 2.51, 24.02], [-2.16, 1.28, 25.3], [-4.36, 2.5, 26.7], [-4.27, -0.04, 28.15], [-2.11, 1.27, 27.82], [-4.2, 2.61, 29.35], [-4.34, 5.02, 7.36], [-6.52, 3.76, 8.63], [-6.52, -1.25, 8.51], [-4.35, 5.01, 9.85], [-6.52, -1.25, 11.12], [-6.52, 3.76, 12.4], [-4.34, 5.02, 12.4], [-6.52, -1.25, 13.68], [-4.34, 5.02, 14.98], [-6.52, 3.76, 16.27], [-6.52, -1.25, 16.27], [-4.34, 5.02, 17.55], [-6.52, -1.25, 18.86], [-6.52, 3.76, 20.14], [-4.34, 5.02, 20.14], [-6.52, -1.25, 21.43], [-4.34, 5.02, 22.73], [-6.52, 3.76, 24.02], [-6.52, -1.25, 24.02], [-4.37, 4.99, 25.3], [-6.53, -1.27, 26.68], [-6.54, 3.69, 28.23], [-4.35, 4.98, 27.83], [-6.51, -1.21, 29.27], [-8.69, -2.51, 7.36], [-0.0, 7.52, 8.63], [-10.86, -1.25, 8.51], [-8.69, -2.51, 9.85], [-0.0, 2.51, 11.12], [0.0, 0.0, 12.4], [-8.69, -2.51, 12.4], [-10.86, -1.25, 13.68], [-8.69, -2.51, 14.98], [0.0, 0.0, 16.27], [-10.86, -1.25, 16.27], [-8.69, -2.51, 17.55], [-10.86, -1.25, 18.86], [0.0, 0.0, 20.14], [-8.69, -2.51, 20.14], [-10.86, -1.25, 21.43], [-8.69, -2.51, 22.73], [0.0, 0.0, 24.02], [-10.86, -1.25, 24.02], [-8.67, -2.51, 25.3], [-10.8, -1.08, 26.74], [-10.83, -3.71, 27.26], [-8.7, -2.49, 27.82], [-10.85, -2.08, 29.43], [-10.86, 1.25, 7.36], [-2.17, 3.76, 8.63], [-2.17, 6.27, 8.51], [-0.0, 5.01, 9.85], [-2.18, 6.27, 11.12], [-2.17, 3.76, 12.4], [-0.0, 5.02, 12.4], [-2.17, 6.27, 13.68], [-0.0, 5.02, 14.98], [-2.17, 3.76, 16.27], [-2.17, 6.27, 16.27], [-0.0, 5.02, 17.55], [-2.17, 6.27, 18.86], [-2.17, 3.76, 20.14], [-0.0, 5.02, 20.14], [-2.17, 6.27, 21.43], [-0.0, 5.02, 22.73], [-2.17, 3.76, 24.02], [-2.17, 6.27, 24.02], [-10.86, 1.28, 25.26], [-2.25, 6.22, 26.66], [-2.08, 3.8, 28.18], [-10.84, 1.37, 27.74], [-1.69, 6.52, 29.23], [-5.0, 5.28, 56.63], [-8.1, -2.23, 56.64], [-9.27, -0.36, 55.0], [-6.55, -0.36, 54.01], [-9.27, -2.24, 53.01], [-6.55, -2.24, 52.04], [-7.73, -0.26, 50.41], [-5.39, -0.45, 50.37], [-9.18, -2.15, 47.14], [-6.85, -2.33, 47.1], [-8.02, -0.36, 45.47], [-5.31, -0.36, 44.51], [-8.03, -2.24, 43.49], [-5.31, 5.29, 42.52], [-6.49, -0.26, 40.89], [-9.59, -0.45, 40.85], [-7.94, -2.15, 37.62], [-5.61, 5.2, 37.59], [-6.79, -0.36, 35.95], [-9.51, -0.34, 34.92], [-6.8, -2.22, 34.0], [-9.51, -2.24, 32.94], [-5.3, -0.35, 31.41], [-8.33, -0.33, 31.31], [-10.44, 1.51, 56.63], [-2.67, 5.29, 56.64], [-3.83, -0.36, 55.0], [-1.12, -0.36, 54.01], [-3.84, 5.28, 53.01], [-1.12, 5.29, 52.04], [-2.3, -0.26, 50.41], [-10.82, 3.31, 50.37], [-3.75, 5.38, 47.14], [-1.41, 5.2, 47.1], [-2.59, -0.36, 45.47], [-10.74, 3.4, 44.51], [-2.6, 5.29, 43.49], [-10.74, 1.52, 42.52], [-1.06, -0.26, 40.89], [-4.16, -0.45, 40.85], [-2.51, 5.38, 37.62], [-0.18, 5.2, 37.59], [-1.35, -0.36, 35.95], [-4.07, -0.35, 34.95], [-1.36, 5.29, 33.99], [-4.09, 5.26, 32.98], [-10.85, 3.44, 31.36], [-2.86, -0.37, 31.41], [-5.0, 1.51, 56.63], [-8.1, 1.53, 56.64], [-9.27, 3.4, 55.0], [-6.55, 3.41, 54.01], [-9.27, 1.52, 53.01], [-6.55, 1.52, 52.04], [-7.73, 3.5, 50.41], [-5.39, 3.31, 50.37], [-9.18, 1.62, 47.14], [-6.85, 1.43, 47.1], [-8.02, 3.41, 45.47], [-5.31, 3.4, 44.51], [-8.03, 1.53, 43.49], [-5.31, 1.52, 42.52], [-6.49, 3.5, 40.89], [-9.59, 3.31, 40.85], [-7.94, 1.62, 37.62], [-5.61, 1.43, 37.59], [-6.79, 3.41, 35.95], [-9.5, 3.41, 34.94], [-6.8, 1.5, 34.0], [-9.51, 1.56, 32.93], [-5.53, 3.42, 31.44], [-8.04, 3.41, 31.46], [-10.44, -2.25, 56.63], [-2.67, 1.53, 56.64], [-3.83, 3.4, 55.0], [-1.12, 3.41, 54.01], [-3.84, 1.52, 53.01], [-1.12, 1.52, 52.04], [-2.3, 3.5, 50.41], [-10.82, -0.45, 50.37], [-3.75, 1.62, 47.14], [-1.41, 1.43, 47.1], [-2.59, 3.41, 45.47], [-10.74, -0.36, 44.51], [-2.6, 1.53, 43.49], [-10.74, -2.24, 42.52], [-1.06, 3.5, 40.89], [-4.16, 3.31, 40.85], [-2.51, 1.62, 37.62], [-0.18, 1.43, 37.59], [-1.35, 3.41, 35.95], [-4.08, 3.4, 34.98], [-1.36, 1.52, 33.99], [-4.09, 1.56, 32.97], [-10.84, -0.35, 31.37], [-2.73, 3.4, 31.43]], "relaxed_positions_A": [[-6.52, 1.25, 7.36], [-8.69, -0.0, 8.63], [-8.69, 2.51, 8.51], [-6.52, 1.25, 9.85], [-8.69, 2.51, 11.12], [-8.69, 0.0, 12.4], [-6.52, 1.25, 12.4], [-8.69, 2.51, 13.68], [-6.52, 1.25, 14.98], [-8.69, 0.0, 16.27], [-8.69, 2.51, 16.27], [-6.52, 1.25, 17.55], [-8.69, 2.51, 18.86], [-8.69, 0.0, 20.14], [-6.52, 1.25, 20.14], [-8.69, 2.51, 21.43], [-6.52, 1.25, 22.73], [-8.69, 0.0, 24.02], [-8.69, 2.51, 24.02], [-6.47, 1.23, 25.31], [-8.57, 2.4, 26.67], [-8.81, 0.02, 28.59], [-6.48, 1.16, 27.88], [-9.27, 2.86, 29.35], [-2.17, 1.25, 7.36], [-4.35, -0.0, 8.63], [-4.34, 2.51, 8.51], [-2.18, 1.25, 9.85], [-4.35, 2.51, 11.12], [-4.34, 0.0, 12.4], [-2.17, 1.25, 12.4], [-4.34, 2.51, 13.68], [-2.17, 1.25, 14.98], [-4.34, 0.0, 16.27], [-4.34, 2.51, 16.27], [-2.17, 1.25, 17.55], [-4.34, 2.51, 18.86], [-4.34, 0.0, 20.14], [-2.17, 1.25, 20.14], [-4.34, 2.51, 21.43], [-2.17, 1.25, 22.73], [-4.34, 0.0, 24.02], [-4.34, 2.51, 24.02], [-2.17, 1.28, 25.31], [-4.32, 2.52, 26.69], [-4.28, -0.11, 28.31], [-2.13, 1.27, 27.86], [-4.3, 2.58, 29.43], [-4.34, 5.02, 7.36], [-6.52, 3.76, 8.63], [-6.52, -1.25, 8.51], [-4.35, 5.01, 9.85], [-6.52, -1.25, 11.12], [-6.52, 3.76, 12.4], [-4.34, 5.02, 12.4], [-6.52, -1.25, 13.68], [-4.34, 5.02, 14.98], [-6.52, 3.76, 16.27], [-6.52, -1.25, 16.27], [-4.34, 5.02, 17.55], [-6.52, -1.25, 18.86], [-6.52, 3.76, 20.14], [-4.34, 5.02, 20.14], [-6.52, -1.25, 21.43], [-4.34, 5.02, 22.73], [-6.52, 3.76, 24.02], [-6.52, -1.25, 24.02], [-4.4, 4.99, 25.3], [-6.54, -1.23, 26.68], [-6.6, 3.64, 28.29], [-4.39, 4.93, 27.86], [-6.52, -1.27, 29.37], [-8.69, -2.51, 7.36], [-0.0, 7.52, 8.63], [-10.86, -1.25, 8.51], [-8.69, -2.51, 9.85], [-0.0, 2.51, 11.12], [0.0, 0.0, 12.4], [-8.69, -2.51, 12.4], [-10.86, -1.25, 13.68], [-8.69, -2.51, 14.98], [0.0, 0.0, 16.27], [-10.86, -1.25, 16.27], [-8.69, -2.51, 17.55], [-10.86, -1.25, 18.86], [0.0, 0.0, 20.14], [-8.69, -2.51, 20.14], [-10.86, -1.25, 21.43], [-8.69, -2.51, 22.73], [0.0, 0.0, 24.02], [-10.86, -1.25, 24.02], [-8.68, -2.5, 25.31], [-10.83, -1.03, 26.73], [-10.85, -3.7, 27.17], [-8.71, -2.49, 27.86], [-10.85, -2.08, 29.55], [-10.86, 1.25, 7.36], [-2.17, 3.76, 8.63], [-2.17, 6.27, 8.51], [-0.0, 5.01, 9.85], [-2.18, 6.27, 11.12], [-2.17, 3.76, 12.4], [0.0, 5.02, 12.4], [-2.17, 6.27, 13.68], [0.0, 5.02, 14.98], [-2.17, 3.76, 16.27], [-2.17, 6.27, 16.27], [0.0, 5.02, 17.55], [-2.17, 6.27, 18.86], [-2.17, 3.76, 20.14], [0.0, 5.02, 20.14], [-2.17, 6.27, 21.43], [0.0, 5.02, 22.73], [-2.17, 3.76, 24.02], [-2.17, 6.27, 24.02], [-10.87, 1.3, 25.27], [-2.3, 6.19, 26.67], [-2.08, 3.78, 28.47], [-10.86, 1.4, 27.79], [-1.6, 6.6, 29.33], [-5.03, 5.29, 56.72], [-8.12, -2.22, 56.73], [-9.29, -0.34, 55.09], [-6.57, -0.34, 54.11], [-9.29, -2.23, 53.11], [-6.57, -2.22, 52.14], [-7.75, -0.25, 50.5], [-5.41, -0.44, 50.46], [-9.2, -2.13, 47.23], [-6.87, -2.31, 47.2], [-8.04, -0.34, 45.56], [-5.33, -0.34, 44.6], [-8.05, -2.22, 43.58], [-5.33, 5.3, 42.62], [-6.51, -0.25, 40.99], [-9.61, -0.44, 40.95], [-7.96, -2.13, 37.72], [-5.63, 5.21, 37.68], [-6.81, -0.34, 36.05], [-9.52, -0.33, 35.04], [-6.81, -2.21, 34.08], [-9.52, -2.22, 33.05], [-5.34, -0.34, 31.5], [-8.29, -0.32, 31.45], [-10.46, 1.53, 56.72], [-2.69, 5.31, 56.73], [-3.86, -0.34, 55.09], [-1.14, -0.34, 54.11], [-3.86, 5.3, 53.11], [-1.14, 5.3, 52.14], [-2.32, -0.25, 50.5], [-10.85, 3.32, 50.46], [-3.77, 5.39, 47.23], [-1.44, 5.21, 47.2], [-2.61, -0.34, 45.56], [-10.76, 3.42, 44.6], [-2.62, 5.3, 43.58], [-10.76, 1.54, 42.62], [-1.08, -0.25, 40.99], [-4.18, -0.44, 40.95], [-2.53, 5.39, 37.72], [-0.2, 5.21, 37.68], [-1.38, -0.34, 36.05], [-4.09, -0.34, 35.05], [-1.37, 5.31, 34.08], [-4.1, 5.28, 33.06], [-10.85, 3.45, 31.48], [-2.85, -0.35, 31.5], [-5.03, 1.53, 56.72], [-8.12, 1.55, 56.73], [-9.29, 3.42, 55.09], [-6.57, 3.42, 54.11], [-9.29, 1.54, 53.11], [-6.57, 1.54, 52.14], [-7.75, 3.52, 50.5], [-5.41, 3.32, 50.46], [-9.2, 1.63, 47.23], [-6.87, 1.45, 47.2], [-8.04, 3.42, 45.56], [-5.33, 3.42, 44.6], [-8.05, 1.54, 43.58], [-5.33, 1.54, 42.62], [-6.51, 3.52, 40.99], [-9.61, 3.32, 40.95], [-7.96, 1.63, 37.72], [-5.63, 1.45, 37.68], [-6.81, 3.42, 36.05], [-9.52, 3.42, 35.05], [-6.81, 1.53, 34.09], [-9.52, 1.55, 33.05], [-5.51, 3.43, 31.55], [-8.1, 3.42, 31.56], [-10.46, -2.23, 56.72], [-2.69, 1.55, 56.73], [-3.86, 3.42, 55.09], [-1.14, 3.42, 54.11], [-3.86, 1.54, 53.11], [-1.14, 1.54, 52.14], [-2.32, 3.52, 50.5], [-10.85, -0.44, 50.46], [-3.77, 1.63, 47.23], [-1.44, 1.45, 47.2], [-2.61, 3.42, 45.56], [-10.76, -0.34, 44.6], [-2.62, 1.54, 43.58], [-10.76, -2.22, 42.62], [-1.08, 3.52, 40.99], [-4.18, 3.32, 40.95], [-2.53, 1.63, 37.72], [-0.2, 1.45, 37.68], [-1.38, 3.42, 36.05], [-4.09, 3.42, 35.07], [-1.38, 1.54, 34.08], [-4.1, 1.57, 33.07], [-10.86, -0.34, 31.48], [-2.75, 3.43, 31.5]], "largest_force_eV_per_A": 0.022}, "notes_on_the_results": {"warnings": ["The slab of Li₃As carries a field, by which its levels are put 0.13 eV higher at the interface than in its middle. The values are less sure for that.", "The joined cell has next to no gap in r²SCAN, so the offsets depend on how the states there are filled."]}, "run_times": ["structure search with the learned potential PET-MAD and D3 (216 atoms): 286 s on 16 vCPUs (AMD EPYC).", "r²SCAN+rVV10 potentials and edges of a bulk crystal in our DFT code, 2 runs (8 atoms): 4 to 10 s each on 16 vCPUs (AMD EPYC).", "HSE06 band edges of a bulk crystal in our DFT code, 2 runs (8 atoms): 6 to 9 s each on 16 vCPUs (AMD EPYC).", "r²SCAN+rVV10 relaxation of a slab in our DFT code, 3 runs (96 to 216 atoms): 40 to 1,838 s each on 16 vCPUs (AMD EPYC).", "r²SCAN+rVV10 single point of a slab in our DFT code, 3 runs (96 to 216 atoms): 29 to 463 s each on 16 vCPUs (AMD EPYC, Intel Xeon)."]}